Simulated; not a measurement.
{"series": "Wet etching by F⁻, with 3 further water molecules: SiF–CH₂SiH₃, with F or CH₂SiH₃ on the centre", "what_changes": "the number of CH₂SiH₃ groups on the centre", "about": "These values are gathered from the members' own records, and the series may have further members that aren't given here. A pair of members is compared in the methods that have both. The methods disagree on it if two put it in opposite orders, each by more than any stated margin, and it's otherwise too close to tell if one is within that margin. Signs are counted likewise. A percentage is null where the mean size is within the margin. Agreement between methods doesn't show that they're right.", "quantities": [{"quantity": "the free-energy barrier at 25 °C, in kJ/mol, as the largest rise from the separate reactants, their complex or an intermediate", "methods_and_checks": ["Each cluster is a free molecule, whose name gives the bond that breaks after a dash, or as atoms 1 and 2 of its SMILES, and one step's rate isn't a film's etch rate. The functionals' values are def2-TZVPD single points by PySCF 2.15.1, in SMD water unless another continuum is named, on B3LYP-D4's structures, which a learned potential proposed, and with B3LYP-D4's vibrations. Any CCSD(T) is Psi4 1.11's DLPNO, with MP2's correction to the basis limit and ωB97M-V's solvation. The separate reactants are the cluster alone, and the etchant with its waters, each at 1 mol/L but for water, which is pure. Every method's barrier is along the path whose top is the lowest found by ωB97M-V, though it may start from a minimum beside that path, and every method's highest free energy is on that same path, which needn't be the lowest by the other methods. These calculations missed their check against measurements. ωB97M-V's barriers are 13 kJ/mol (17%) off on average for molecules in water, and order 49 of 53 clearly different pairs rightly, but its differences are about as far off as the measured ones are large. Against films' etch rates it's 27 kJ/mol (30%) off for Si, Ge and their compounds, and 44 (54%) too low for metals' oxides. It orders only 24 of 35 clear pairs of films rightly, and wrongly makes nitride faster than silica in dilute HF, and Ge slower than Si in H₂O₂."], "members": [{"member": "SiF₃–CH₂SiH₃", "note": "Associative.", "ωB97M-V": 122.8, "PBE0-D3(BJ)": 116.0, "r²SCAN-D4": 107.2, "LC-ωPBE-D3(BJ)": 121.6, "CCSD(T)": 131.0, "ωB97M-V in C-PCM": 120.0}, {"member": "Si(CH₂SiH₃)F₂–CH₂SiH₃", "note": "Associative. Its record lists a doubt.", "ωB97M-V": 158.7, "PBE0-D3(BJ)": 166.3, "r²SCAN-D4": 146.2, "LC-ωPBE-D3(BJ)": 174.8, "ωB97M-V in C-PCM": 151.0}, {"member": "Si(CH₂SiH₃)₂F–CH₂SiH₃", "note": "Associative.", "ωB97M-V": 157.8, "PBE0-D3(BJ)": 162.3, "r²SCAN-D4": 150.6, "LC-ωPBE-D3(BJ)": 178.8, "ωB97M-V in C-PCM": 153.6}], "agreement": {"margin": 4.0, "all methods": {"on_each_member's_sign": {"agree": 3, "disagree": 0}, "on_each_pair's_order": {"agree": 2, "disagree": 0, "too_close_to_tell": 1}}, "PBE0-D3(BJ) against ωB97M-V": {"on_each_member's_sign": {"agree": 3, "disagree": 0}, "on_each_pair's_order": {"agree": 2, "disagree": 0, "too_close_to_tell": 1}, "mean_difference": 1.77, "mean_absolute_difference_as_percent_of_the_mean_size": 4.3, "mean_absolute_difference_in_changes_between_members_as_percent_of_their_mean_size": 40.1}, "r²SCAN-D4 against ωB97M-V": {"on_each_member's_sign": {"agree": 3, "disagree": 0}, "on_each_pair's_order": {"agree": 2, "disagree": 0, "too_close_to_tell": 1}, "mean_difference": -11.8, "mean_absolute_difference_as_percent_of_the_mean_size": 8.0, "mean_absolute_difference_in_changes_between_members_as_percent_of_their_mean_size": 23.4}, "LC-ωPBE-D3(BJ) against ωB97M-V": {"on_each_member's_sign": {"agree": 3, "disagree": 0}, "on_each_pair's_order": {"agree": 2, "disagree": 0, "too_close_to_tell": 1}, "mean_difference": 12.0, "mean_absolute_difference_as_percent_of_the_mean_size": 8.7, "mean_absolute_difference_in_changes_between_members_as_percent_of_their_mean_size": 61.8}, "ωB97M-V in C-PCM against ωB97M-V": {"on_each_member's_sign": {"agree": 3, "disagree": 0}, "on_each_pair's_order": {"agree": 2, "disagree": 0, "too_close_to_tell": 1}, "mean_difference": -4.9, "mean_absolute_difference_as_percent_of_the_mean_size": 3.3, "mean_absolute_difference_in_changes_between_members_as_percent_of_their_mean_size": 13.6}}}, {"quantity": "the path's highest free energy above the separate reactants at 25 °C, in kJ/mol", "methods_and_checks": ["Each cluster is a free molecule, whose name gives the bond that breaks after a dash, or as atoms 1 and 2 of its SMILES, and one step's rate isn't a film's etch rate. The functionals' values are def2-TZVPD single points by PySCF 2.15.1, in SMD water unless another continuum is named, on B3LYP-D4's structures, which a learned potential proposed, and with B3LYP-D4's vibrations. Any CCSD(T) is Psi4 1.11's DLPNO, with MP2's correction to the basis limit and ωB97M-V's solvation. The separate reactants are the cluster alone, and the etchant with its waters, each at 1 mol/L but for water, which is pure. Every method's barrier is along the path whose top is the lowest found by ωB97M-V, though it may start from a minimum beside that path, and every method's highest free energy is on that same path, which needn't be the lowest by the other methods. These calculations missed their check against measurements. ωB97M-V's barriers are 13 kJ/mol (17%) off on average for molecules in water, and order 49 of 53 clearly different pairs rightly, but its differences are about as far off as the measured ones are large. Against films' etch rates it's 27 kJ/mol (30%) off for Si, Ge and their compounds, and 44 (54%) too low for metals' oxides. It orders only 24 of 35 clear pairs of films rightly, and wrongly makes nitride faster than silica in dilute HF, and Ge slower than Si in H₂O₂."], "members": [{"member": "SiF₃–CH₂SiH₃", "ωB97M-V": 110.7, "PBE0-D3(BJ)": 112.6, "r²SCAN-D4": 95.3, "LC-ωPBE-D3(BJ)": 117.8, "CCSD(T)": 122.2, "ωB97M-V in C-PCM": 103.7}, {"member": "Si(CH₂SiH₃)F₂–CH₂SiH₃", "ωB97M-V": 158.7, "PBE0-D3(BJ)": 166.3, "r²SCAN-D4": 146.2, "LC-ωPBE-D3(BJ)": 174.8, "ωB97M-V in C-PCM": 151.0}, {"member": "Si(CH₂SiH₃)₂F–CH₂SiH₃", "ωB97M-V": 157.8, "PBE0-D3(BJ)": 162.3, "r²SCAN-D4": 150.6, "LC-ωPBE-D3(BJ)": 178.8, "ωB97M-V in C-PCM": 153.6}], "agreement": {"margin": 4.0, "all methods": {"on_each_member's_sign": {"agree": 3, "disagree": 0}, "on_each_pair's_order": {"agree": 2, "disagree": 0, "too_close_to_tell": 1}}, "PBE0-D3(BJ) against ωB97M-V": {"on_each_member's_sign": {"agree": 3, "disagree": 0}, "on_each_pair's_order": {"agree": 2, "disagree": 0, "too_close_to_tell": 1}, "mean_difference": 4.67, "mean_absolute_difference_as_percent_of_the_mean_size": 3.3, "mean_absolute_difference_in_changes_between_members_as_percent_of_their_mean_size": 11.9}, "r²SCAN-D4 against ωB97M-V": {"on_each_member's_sign": {"agree": 3, "disagree": 0}, "on_each_pair's_order": {"agree": 2, "disagree": 0, "too_close_to_tell": 1}, "mean_difference": -11.7, "mean_absolute_difference_as_percent_of_the_mean_size": 8.2, "mean_absolute_difference_in_changes_between_members_as_percent_of_their_mean_size": 17.1}, "LC-ωPBE-D3(BJ) against ωB97M-V": {"on_each_member's_sign": {"agree": 3, "disagree": 0}, "on_each_pair's_order": {"agree": 2, "disagree": 0, "too_close_to_tell": 1}, "mean_difference": 14.7, "mean_absolute_difference_as_percent_of_the_mean_size": 10.3, "mean_absolute_difference_in_changes_between_members_as_percent_of_their_mean_size": 29.0}, "ωB97M-V in C-PCM against ωB97M-V": {"on_each_member's_sign": {"agree": 3, "disagree": 0}, "on_each_pair's_order": {"agree": 2, "disagree": 0, "too_close_to_tell": 1}, "mean_difference": -6.3, "mean_absolute_difference_as_percent_of_the_mean_size": 4.4, "mean_absolute_difference_in_changes_between_members_as_percent_of_their_mean_size": 7.3}}}]}